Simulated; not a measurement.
{"series": "Adsorption of the chlorosilanes on zinc-blende ZnS(110), with one H₂S for each top Zn, a third of them split into SH and H", "what_changes": "the number of Cl", "about": "These values are gathered from the members' own records, and the series may have further members that aren't given here. A pair of members is compared in the methods that have both. The methods disagree on it if two put it in opposite orders, each by more than any stated margin, and it's otherwise too close to tell if one is within that margin. Signs are counted likewise. A percentage is null where the mean size is within the margin. Agreement between methods doesn't show that they're right.", "quantities": [{"quantity": "adsorption energy, in eV", "methods_and_checks": ["Plane-wave PAW DFT, with one adsorbate in a periodic slab's cell. A learned potential proposed the poses, r²SCAN+rVV10 relaxed the best, and the other functionals took its lowest structure, which they relaxed again on metals and left as it was elsewhere, so another form may be lower in them. Each value is for the lowest structure found in which the adsorbate stays whole, counted from the clean slab and the free adsorbate, and is negative for binding. A member that reacted in every start, or in effect in its lowest structure, is missing. Reactions weren't searched for and no barrier was calculated, so a member with no remark on a lower product may be only metastable too. Members can also differ in their cell, as each one's coverage shows, and unlike surfaces in their slab's thickness and in how fully they're ended."], "members": [{"member": "SiH4", "note": "0.8 per nm²; no bond to the surface; counted from a metastable form of the clean slab; its class is unchecked against measurements", "r²SCAN+rVV10": -0.26, "rev-vdW-DF2": -0.24, "RPBE-D3": -0.24, "HSE06-D3": -0.33, "ωB97M-V": -0.31}, {"member": "SiH2Cl2", "note": "0.8 per nm²; no bond to the surface; counted from another form of the clean slab, 0.06 eV below its first in r²SCAN+rVV10; its class is unchecked against measurements", "r²SCAN+rVV10": -0.42, "rev-vdW-DF2": -0.38, "RPBE-D3": -0.38, "HSE06-D3": -0.53, "ωB97M-V": -0.51}, {"member": "SiCl4", "note": "0.8 per nm²; no bond to the surface; counted from another form of the clean slab, 0.06 eV below its first in r²SCAN+rVV10; its class is unchecked against measurements", "r²SCAN+rVV10": -0.39, "rev-vdW-DF2": -0.35, "RPBE-D3": -0.35, "HSE06-D3": -0.5, "ωB97M-V": -0.47}], "agreement": {"margin": 0.05, "all methods": {"on_each_member's_sign": {"agree": 3, "disagree": 0}, "on_each_pair's_order": {"agree": 2, "disagree": 0, "too_close_to_tell": 1}}, "rev-vdW-DF2 against r²SCAN+rVV10": {"on_each_member's_sign": {"agree": 3, "disagree": 0}, "on_each_pair's_order": {"agree": 2, "disagree": 0, "too_close_to_tell": 1}, "mean_difference": 0.0333, "mean_absolute_difference_as_percent_of_the_mean_size": 9.3, "mean_absolute_difference_in_changes_between_members_as_percent_of_their_mean_size": 12.5}, "RPBE-D3 against r²SCAN+rVV10": {"on_each_member's_sign": {"agree": 3, "disagree": 0}, "on_each_pair's_order": {"agree": 2, "disagree": 0, "too_close_to_tell": 1}, "mean_difference": 0.0333, "mean_absolute_difference_as_percent_of_the_mean_size": 9.3, "mean_absolute_difference_in_changes_between_members_as_percent_of_their_mean_size": 12.5}, "HSE06-D3 against r²SCAN+rVV10": {"on_each_member's_sign": {"agree": 3, "disagree": 0}, "on_each_pair's_order": {"agree": 2, "disagree": 0, "too_close_to_tell": 1}, "mean_difference": -0.0967, "mean_absolute_difference_as_percent_of_the_mean_size": 27.1, "mean_absolute_difference_in_changes_between_members_as_percent_of_their_mean_size": 25.0}, "ωB97M-V against r²SCAN+rVV10": {"on_each_member's_sign": {"agree": 3, "disagree": 0}, "on_each_pair's_order": {"agree": 2, "disagree": 0, "too_close_to_tell": 1}, "mean_difference": -0.0733, "mean_absolute_difference_as_percent_of_the_mean_size": 20.6, "mean_absolute_difference_in_changes_between_members_as_percent_of_their_mean_size": 25.0}}}]}